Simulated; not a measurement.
{"formula": "Fr5PdO2Se", "space_group": "P4/mmm", "property": "orbital make-up of the electronic states", "method": {"name": "r²SCAN+rVV10, with Löwdin's projections of the states", "program": "our DFT code", "known_error": "In our tests on 61 crystals, our DFT code and VASP agreed within 0.05 eV on a centre and 1 point on a share nine times in ten, but another choice of orbitals often changes a share by 10 to 60% of itself, and typically moves a centre by 0.1 eV, or by 0.3 for an early metal's d and 0.7 for a metal's p."}, "notes": ["Our DFT code projects the states on free atoms' orbitals, made orthogonal by Löwdin's method, and our own script averages over energy, so counts and shares are approximate.", "A shell's centre is the mean energy of the middle 80% of its filled states, over all its element's atoms, and its marks are the means around their 10% and 90% points. Its count includes its share of the bonds, so a formally empty shell has one too.", "What a shell has below the lowest energy that is counted, as in the 2s bands of N, O and F, is left out, so its count can be short.", "Energies are from the Fermi level, and states are counted down to −12 eV. A shell may have gaps between its marks, so its centre is a mean and needn't be a level. Weight in a distant band can pull a mark far out, and the centre too.", "Densities of states are of both spins, and are converged to about 5%, except beside narrow peaks and in dips. Those at the Fermi level are averaged over about 0.1 eV, so beside a steep edge they take in its tail.", "The empty d shell of Fr isn't projected on, though those of Ca, Sr and Ba are. So the other atoms' figures take in part of that weight, and can read up to about a fifth higher than they would beside one of those three.", "The rest of the states lies in shells that aren't named, such as most elements' outer s, or in no orbital, as between the atoms. Most metals' empty p shells aren't projected on, so their neighbours' counts and shares take in part of that weight.", "These states are calculated without spin–orbit coupling, which would split Se 4p.", "The remaining notes are on the crystal's structure and ground state.", "Nearly all the compounds of Fr from which the hull is built are copies of like elements' compounds, so a missing competing phase is likelier than usual.", "r²SCAN+rVV10 can give a metal moments that are too large, or that the real one lacks, and can choose the wrong order."], "caution": "The crystal's structure or ground state is in some doubt; see the notes after the results.", "structure": {"cell": {"a": 5.923, "c": 9.821}, "sites": [["Fr", "1a", 0, 0, 0], ["Fr", "4i", 0, 0.5, 0.2657], ["Pd", "1b", 0, 0, 0.5], ["O", "2g", 0, 0, 0.3032], ["Se", "1c", 0.5, 0.5, 0]], "relaxed_in": "r²SCAN+rVV10", "starting_structure": "a guess, made by putting other elements into another crystal's structure, with its cell estimated from like compounds, by learned potentials and a fit to DFT's volumes"}, "values": {"filled_shells": {"Pd 4d": {"electrons_per_atom": 8.9, "centre_eV": -2.47, "lower_mark_eV": -4.5, "upper_mark_eV": -0.7}, "O 2p": {"electrons_per_atom": 5.2, "centre_eV": -2.89, "lower_mark_eV": -5.5, "upper_mark_eV": -0.9}, "Se 4p": {"electrons_per_atom": 5.3, "centre_eV": -1.58, "lower_mark_eV": -1.8, "upper_mark_eV": -1.4}}, "states_at_the_fermi_level_per_eV_per_atom": 0.39, "mean_states_per_eV_per_atom_in_ranges_from_the_fermi_level": {"−1.5 to 0 eV": 0.47, "−0.3 to 0 eV": 0.37, "0 to 0.3 eV": 0.37, "0 to 1.5 eV": 0.22}, "shares_at_the_fermi_level_percent": {"Pd 4d": 47, "O 2p": 47, "the rest": 6}, "states_at_the_fermi_level_per_eV_per_atom_of_its_element": {"Pd 4d": 1.66, "O 2p": 0.83, "Se 4p": 0.002}}, "ground_state": {"method": "r²SCAN+rVV10", "program": "our DFT code", "energy_above_hull_meV_per_atom": 49, "magnetic_order": "ferromagnetic", "kind_of_order_is_decided_in_this_method": false}, "notes_on_the_results": {"notes": ["Within 1.5 eV of the Fermi level the density of states, per eV and atom and averaged over about 0.1 eV, is highest (2.00) at the lower end of that range. Unaveraged, it is under 0.002, as in a gap or a very light band, from about +0.27 to +0.67 eV.", "The remaining notes are on the crystal's structure and ground state.", "The magnetic order is undecided, since the lowest states are too close to rank with confidence."]}, "run_times": {"this_property": ["Our DFT code, r²SCAN+rVV10 single point with density of states (9 atoms, 144 k-points, 847-point k-mesh for the density of states, spin-polarised): 84 s on 16 vCPUs (Intel Xeon)."]}}